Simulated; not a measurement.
{"what": "One Cl atom of 5 eV hits a monolayer of MoS₂, along the normal, as an ion from a plasma would", "aimed_at": "point 1 of an evenly scattered sequence", "series": "Other records change one of the energy, the projectile, the angle, the aim and the surface.", "method": "Born–Oppenheimer dynamics on r²SCAN forces from plane-wave PAW DFT in VASP, at a cutoff of 400 eV, with the PAW files S_GW, Mo_sv_GW and Cl_h, the Γ point, Gaussian smearing of 0.08 eV and no dipole correction. Our script moved the atoms by velocity Verlet, with a varying time step. The slab was relaxed in r²SCAN, to forces of 0.01 eV/Å, and starts at rest, with no thermal or zero-point motion. The Cl arrives as a neutral atom with 5 eV far from the surface, and stands for an ion that has been neutralised on its way in. It starts spin-polarised, and the total spin is free to change. Atoms over 7.1 Å to the side of the first contact have a weak friction, which takes up what would have spread sideways, unless the projectile has touched them or they're off their sites. Spin-polarised states are tried as atoms come loose. They're also tried every 70 steps while a bond is broken. If a trial's state is lower, and the atom or group that gains the moment is loose, that gets the difference back as motion, having been pulled back by too high a state. Otherwise the difference is lost. Whatever comes clear of the slab is taken out of the cell, and its energy is corrected for the rest of its way by calculating it and the slab apart. The run ends 60 fs after the last atom had 1 eV or was on its way out, or at a limit of time or steps. It goes on for up to 510 fs after the hardest collision while a halogen, or a projectile heavier than He, is driven in and most of the energy is potential, since it may then rebound. If a bond has changed, or the slab has gained or lost an atom, it's then relaxed with its back held, which is a sudden quench.", "surface": "The sheet has the bulk crystal's lattice, and hangs free. For this impact it was repeated sideways, to 2.25 times the area. The cell is Mo₃₆S₇₂, over 314 Å², and 3.1 Å thick.", "known_errors": "This is one trajectory, and no yield or mean. The first collision changes smoothly with the aim and the energy, but what leaves and what damage stays can change wholly with a shift of a few tenths of an Å, as a real surface's vibrations would bring. The surface is undamaged, where one under a plasma is soon disordered. The electrons stay in their ground state, so an ion's neutralisation energy and any heating of the electrons are left out. The usual cells' sizes and frictions were tested with the learned potential NEP89 and a ZBL repulsion, on 780 impacts of Ar at 25 to 75 eV on 13 surfaces, against cells of about 800 to 1,500 atoms, which for the amorphous ones were wider but no deeper. The projectile's fate was the same in 97%, and the energy that it kept differed by a mean 0.4% of the impact's. Where either cell lost an atom off its top, both lost as many in about 70%. The counts of broken bonds differed by 28% of their mean. The sheet has no substrate, which would stiffen it, and could catch or send back what passes through. This sort of impact hasn't been checked against measurements.", "depths": "Depths count down from the host's top, which is the highest atom of its own elements in the slab at rest, outside any loose molecule, and are negative above that. Bonds are judged by distance.", "first_atoms_near_the_line_of_flight_in_r²SCAN": [{"atom": "S", "depth_Å": 0.0, "off_the_line_by_Å": 1.44, "bonded_to": "3 Mo", "its_shortest_bond_Å": 2.4, "Bader_charge_e": -0.65}, {"atom": "S", "depth_Å": 0.0, "off_the_line_by_Å": 1.89, "bonded_to": "3 Mo", "its_shortest_bond_Å": 2.4, "Bader_charge_e": -0.65}, {"atom": "Mo", "depth_Å": 1.56, "off_the_line_by_Å": 1.42, "bonded_to": "6 S", "its_shortest_bond_Å": 2.4, "Bader_charge_e": 1.29}, {"atom": "Mo", "depth_Å": 1.56, "off_the_line_by_Å": 1.91, "bonded_to": "6 S", "its_shortest_bond_Å": 2.4, "Bader_charge_e": 1.29}], "outcome_in_r²SCAN": "The Cl is reflected, and keeps 1.50 eV (30.1% of its energy). Nothing else leaves within 212 fs. No bond is left broken or new.", "the_trajectory_in_r²SCAN": {"fs": 212, "steps": 76, "the_projectile's_greatest_depth_Å": -1.01, "its_closest_approaches_Å": {"Mo": 2.99, "S": 1.79}, "what_came_clear": [{"what": "Cl", "through": "the top", "clear_after_fs": 153, "kinetic_energy_far_away_eV": 1.5, "degrees_from_the_normal": 14, "turned_by_degrees": 166, "cost_of_the_rest_of_its_way_when_taken_out_eV": 0.21}], "greatest_kinetic_energy_of_one_of_the_slab's_atoms_eV": {"S": {"in_the_trajectory": 0.87, "from_a_head-on_collision_of_two_free_atoms": 4.99}, "Mo": {"in_the_trajectory": 0.54, "from_a_head-on_collision_of_two_free_atoms": 3.94}}, "where_the_energy_is_at_the_end_eV": {"the_motion_of_all_that_left": 1.5, "the_motion_of_all_that_stayed": 1.7, "potential_energy": 1.72, "taken_up_by_friction": 0.07, "lost_by_the_total's_error": 0.02}, "some_steps": {"columns": ["fs", "the projectile's depth, Å", "its kinetic energy, eV", "its nearest atom, Å", "the slab's kinetic energy, eV", "the potential energy, eV"], "rows": [[1.3, -3.43, 5.28, "S 3.72", 0.0, -0.27], [13.0, -2.8, 5.43, "S 3.15", 0.0, -0.43], [24.5, -2.17, 5.4, "S 2.59", 0.01, -0.41], [36.6, -1.55, 4.15, "S 2.07", 0.05, 0.79], [51.0, -1.06, 0.48, "S 1.79", 0.81, 3.71], [65.5, -1.08, 0.46, "S 2.16", 1.17, 3.36], [89.7, -1.7, 1.96, "S 2.56", 1.93, 1.09], [108.2, -2.33, 2.14, "S 2.75", 1.36, 1.5], [127.2, -2.94, 1.89, "S 3.14", 1.13, 1.97], [147.3, -3.56, 1.74, "S 3.78", 2.03, 1.21], [190.8, null, null, null, 1.59, 1.85]]}}, "the_hardest_collision": {"about": "The step with the greatest force on the projectile, before anything had left. Its potential energy counts from the slab at rest and the projectile far away, and is a single point in each method on r²SCAN's structures.", "fs": 51.0, "depth_Å": -1.06, "nearest_atom": "S", "distance_Å": 1.79, "r²SCAN_force_eV_per_Å": 10.7, "the_projectile's_kinetic_energy_eV": 0.48, "potential_energy_eV": {"r²SCAN": 3.71, "r²SCAN+rVV10": 3.53, "PBEsol": 2.89, "RPBE": 4.16}, "the_methods'_spread": "1.27 eV, which is 25% of the impact's energy"}, "starting_structure": {"about": "36 atoms at and beneath the first contact, relaxed in r²SCAN. All places are in Cartesian Å, with x and y from the aim, and z from the host's top. The line of flight crosses x = y = 0 at z = 2.00.", "cell": [[-19.039, 0.0, 0.0], [-9.52, -16.488, 0.0], [0.0, 0.0, 17.1]], "r²SCAN_gap_on_these_k-points_eV": 1.78, "atoms": ["S 0.26 -1.41 0.00", "S -1.33 1.34 0.00", "S 1.84 1.34 0.00", "S -2.92 -1.41 0.00", "S 3.43 -1.41 0.00", "S 0.26 4.08 0.00", "S -1.33 -4.16 0.00", "S 1.84 -4.16 0.00", "S -4.50 1.34 0.00", "S -2.92 4.08 0.00", "S 5.02 1.34 0.00", "S 3.43 4.08 0.00", "Mo -1.33 -0.50 -1.56", "Mo 1.84 -0.50 -1.56", "Mo 0.26 2.25 -1.56", "Mo 0.26 -3.25 -1.56", "Mo -2.92 2.25 -1.56", "Mo 3.43 2.25 -1.56", "Mo -2.92 -3.25 -1.56", "Mo -4.50 -0.50 -1.56", "Mo 3.43 -3.25 -1.56", "Mo 5.02 -0.50 -1.56", "Mo -1.33 5.00 -1.56", "Mo 1.84 5.00 -1.56", "S 0.26 -1.41 -3.11", "S -1.33 1.33 -3.11", "S 1.84 1.33 -3.11", "S -2.92 -1.41 -3.11", "S 3.43 -1.41 -3.11", "S 0.26 4.08 -3.11", "S -1.33 -4.16 -3.11", "S 1.84 -4.16 -3.11", "S -4.50 1.33 -3.11", "S -2.92 4.08 -3.11", "S 5.02 1.33 -3.11", "S 3.43 4.08 -3.11"]}, "run_times": ["r²SCAN relaxation in VASP (108 atoms): 1,553 s on 32 vCPUs (AMD EPYC).", "single points of a free atom or molecule in VASP, in several spin states (r²SCAN) (1 atoms): 28 s on 16 vCPUs (AMD EPYC).", "a leg of a r²SCAN trajectory in VASP, 4 runs (109 atoms): 3,787 to 7,514 s each on 32 vCPUs (AMD EPYC, Intel Xeon).", "single points in VASP (r²SCAN, r²SCAN+rVV10, PBEsol, RPBE), 2 runs (108 to 109 atoms): 1,070 to 1,787 s each on 32 vCPUs (Intel Xeon).", "single points of a free atom or molecule in VASP, in several spin states (r²SCAN, r²SCAN+rVV10, PBEsol, RPBE) (1 atoms): 68 s on 16 vCPUs (AMD EPYC).", "r²SCAN single point in VASP, with Bader's charges by critic2 (108 atoms): 309 s on 32 vCPUs (AMD EPYC)."]}